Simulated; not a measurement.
{"material": "Fm-3m TiC(100) on P2₁/c La₂SiO₅(010)", "family": "metals on semiconductors and insulators", "design": {"substrate": "La2SiO5", "film": "TiC", "fit": 1}, "method": "One abrupt interface between two stoichiometric slabs in vacuum, at 0 K, with the film strained to the substrate. Indices are on the axes of each space group's standard setting. Each crystal was relaxed beforehand in r²SCAN+rVV10 in VASP. The learned potential PET-MAD ranked its faces and endings, and with D3 chose the arrangement, and but for magnetic metals and some other magnets set the film's thinning and inner displacements and each slab's far face, which DFT holds as they are. r²SCAN+rVV10 in our DFT code (PAW, 480 eV, dipole correction) relaxed up to 6 Å on each side of the interface, and the same atoms of each slab alone, for up to three pairs of endings. The values are those of the pair with the highest work of separation less the cost of its two cuts, which is the potential's less what the bare slabs gain in DFT. Band edges are those of the unstrained bulk crystals in HSE06, plus any spin–orbit shift from r²SCAN in VASP, lined up by the atoms' potentials in each slab's middle, and followed to the interface along any field there.", "check_against_measurements": {"summary": "The barriers were compared with published measurements on 249 pairs, whatever face was measured and with a pair's two barriers related by its measured gap, and were 0.45 eV off for electrons and 0.53 for holes (root mean square), with the largest misses on wide gaps. Their differences between two substrates under one metal beat predicting none, though for electrons only narrowly without the gaps of over 5 eV, but those between two metals on one substrate didn't: they were 0.44 eV off against 0.38, though 70% of those measured at 0.2 eV or more had the right sign. The works were compared with those of 62 pairs, mostly from liquid drops on ceramics or glass and then raised by 28% (the median by which the solid metals' calculated surface energies exceed their liquids' measured surface tensions), and were 0.76 J/m² too high on average, most of all on nitrides, SiC and diamond, and their differences were worse than predicting none (1.04 against 0.54 J/m²). The dipole is unchecked. Where two metals' barriers were calculated to differ by 0.65 eV or more, the measured difference was typically a third of that, so a ranking of metals is the calculation's, and may not hold in real contacts. The 25 electron barriers that were calculated at 0.6 eV or less, with 1.5 eV or more for holes, were 0.5 eV too low on average. About a fifth of the library was added after this comparison: most of its magnets, ordered alloys and semimetals, every crystal of over 24 atoms, and those with Pr, Nd or a noble gas. Eleven electron barriers with those metals, seven of them Cr's, were then 0.77 eV off, or 0.43 without Cr on BN, which was 2.2 eV too low. Three more were stopped unfinished.", "properties": {"electron barrier": {"bar": "missed, with an error in a change of substrate of 0.63 eV, against a bar of 0.40 and 1.31 for predicting no change", "least_change_taken_as_resolved": "0.65 eV"}, "hole barrier": {"bar": "missed, with an error in a change of substrate of 0.80 eV, against a bar of 0.40 and 1.71 for predicting no change", "least_change_taken_as_resolved": "0.8 eV"}}, "failed": {"a barrier's change between two metals on one substrate": "an error of 0.44 eV, against a bar of 0.40 and 0.38 for predicting no change", "work of separation": "an error in a change of 1.04 J/m², against a bar of 0.45 and 0.54 for predicting no change"}}, "warnings": ["Only those faces of La₂SiO₅ that have small cells were tried, so it may have one of lower energy.", "Nothing tests how far the two crystals would react in time, or whether this interface could be grown. Other faces, endings or oxygen contents can give very different values."], "caution": "Some of these results are doubtful; see the notes after them.", "substrate": {"formula": "La2SiO5", "space_group": "P2_1/c", "lattice_lengths_A": [9.279, 7.502, 7.012], "face": "(010)", "cells_in_the_ending": 1, "outer_planes_before_relaxing": "O, La₂O₂ at 0.8 Å, SiO at 1.3 Å, O at 1.6 Å", "on_the_relaxed_bare_face": "each element's outermost atom lies at a depth of 0.0 Å for O, 0.9 Å for La and 1.2 Å for Si", "hse06_gap_eV": 6.24, "r2scan_rvv10_gap_without_spin_orbit_coupling_eV": 5.07, "spin_orbit_coupling_included": true, "bare_ionisation_energy_eV": 6.88, "bare_electron_affinity_eV": 0.64}, "film": {"formula": "TiC", "space_group": "Fm-3m", "lattice_lengths_A": [4.326, 4.326, 4.326], "face": "(100)", "cells_in_the_ending": 1, "outer_planes_before_relaxing": "TiC, TiC at 2.2 Å", "on_the_relaxed_bare_face": "each element's outermost atom lies at a depth of 0.0 Å for C and 0.1 Å for Ti", "note": "The lattice lengths are the unstrained crystal's, and the bare levels the strained film's.", "bare_work_function_eV": 4.63}, "fit": "13 cells of TiC(100) on 2 of La₂SiO₅(010), with [013] along [001], in 123.3 Å² and 316 atoms; the film is strained by +2.7% and −1.3% in the plane and −0.1% along its normal", "values": {"electron_barrier_eV": 2.62, "hole_barrier_eV": 3.62, "work_of_separation_J_per_m2": 0.87, "shortest_distance_across_A": 1.96, "interface_dipole_eV": 1.37}, "standard_errors": {}, "definitions": {"electron_barrier_eV": "The substrate's conduction edge less the Fermi level.", "hole_barrier_eV": "The Fermi level less the substrate's valence edge.", "work_of_separation_J_per_m2": "The energy to part the interface into two relaxed slabs, with the film still strained.", "shortest_distance_across_A": "The shortest distance between an atom of the substrate and one of the film.", "interface_dipole_eV": "How far joining raises the film's levels against the substrate's, from where a common vacuum level puts them."}, "search": ["the learned potential PET-MAD, with D3's dispersion, relaxed 32 placings, and has a work of separation of 1.08 J/m² for this one", "La₂SiO₅ ends, before relaxing and in one cell of its face, in O, La₂O₂ at 0.8 Å, SiO at 1.3 Å, O at 1.6 Å", "TiC ends, before relaxing and in one cell of its face, in TiC, TiC at 2.2 Å"], "other_endings": [], "bonding": "shortest distance across 1.96 Å (Ti–O, the film's atom first); contacts within 1.17 times their covalent radii and 0.7 Å of both atoms' shortest: Ti–O 5.7 per nm² at 1.96–2.53 Å, C–La 3.2 per nm² at 2.60–2.86 Å, Ti–La 3.2 per nm² at 3.17–3.40 Å", "structure": {"cell_A": [[7.012, 0.0, 0.0], [1.088, 17.588, 0.0], [0.0, 0.0, 44.8]], "symbols": "O La O O La Si O O O O Si La O O La O O La O O La Si O O O O Si La O O La O O La O O La Si O O O O Si La O O La O O La O O La Si O O O O Si La O O La O O La O O La Si O O O O Si La O O La O O La O O La Si O O O O Si La O O La O O La O O La Si O O O O Si La O O La O O La O O La Si O O O O Si La O O La O O La O O La Si O O O O Si La O O La O O La O O La Si O O O O Si La O O La O Ti C Ti C Ti C Ti C Ti C Ti C Ti C Ti C Ti C Ti C Ti C Ti C Ti C Ti C Ti C Ti C Ti C Ti C Ti C Ti C Ti C Ti C Ti C Ti C Ti C Ti C Ti C Ti C Ti C Ti C Ti C Ti C Ti C Ti C Ti C Ti C Ti C Ti C Ti C Ti C Ti C Ti C Ti C Ti C Ti C Ti C Ti C Ti C Ti C Ti C Ti C Ti C Ti C Ti C Ti C Ti C Ti C Ti C Ti C Ti C Ti C Ti C Ti C Ti C Ti C Ti C Ti C Ti C Ti C Ti C Ti C Ti C Ti C Ti C Ti C Ti C Ti C Ti C", "substrate_atoms": 160, "positions_from_the_learned_potential_A": [[6.73, 3.74, 6.9], [0.92, 5.48, 7.95], [6.83, 1.08, 7.69], [1.03, 7.81, 7.7], [5.91, 8.63, 7.74], [6.63, 2.65, 8.05], [5.76, 6.3, 8.13], [3.27, 5.42, 8.48], [0.81, 3.13, 9.11], [5.29, 2.62, 9.05], [4.55, 6.11, 9.2], [5.16, 0.14, 9.38], [2.8, 0.94, 9.5], [4.35, 7.7, 9.61], [3.1, 3.39, 9.89], [4.91, 5.21, 10.5], [1.33, 5.25, 10.54], [6.54, 3.4, 11.26], [0.95, 7.77, 11.4], [6.35, 1.0, 11.42], [1.57, 0.08, 11.44], [1.12, 6.2, 11.82], [1.72, 2.57, 11.87], [4.19, 3.19, 12.14], [6.88, 5.59, 12.67], [2.35, 6.22, 12.92], [2.91, 2.63, 12.98], [2.44, 8.69, 13.33], [4.71, 7.8, 13.34], [3.11, 1.05, 13.39], [4.55, 5.37, 13.55], [2.68, 3.58, 14.25], [6.18, 3.58, 14.29], [1.04, 5.37, 14.99], [6.62, 1.05, 15.15], [1.2, 7.8, 15.2], [5.95, 8.69, 15.21], [6.42, 2.63, 15.56], [5.85, 6.22, 15.61], [3.38, 5.59, 15.86], [0.67, 3.2, 16.43], [5.21, 2.58, 16.68], [4.64, 6.17, 16.73], [5.11, 0.1, 17.08], [2.85, 0.99, 17.09], [4.44, 7.74, 17.14], [3.01, 3.42, 17.3], [4.88, 5.21, 18.0], [1.37, 5.21, 18.04], [6.52, 3.42, 18.74], [0.94, 7.74, 18.9], [6.35, 0.99, 18.95], [1.61, 0.1, 18.96], [1.13, 6.17, 19.31], [1.7, 2.58, 19.37], [4.18, 3.2, 19.61], [6.88, 5.57, 20.17], [2.33, 6.22, 20.44], [2.91, 2.66, 20.49], [2.5, 8.73, 20.86], [4.67, 7.87, 20.81], [3.08, 1.1, 20.95], [4.53, 5.45, 21.01], [2.68, 3.65, 21.75], [6.09, 3.67, 21.97], [0.91, 5.36, 22.51], [6.59, 1.07, 22.6], [1.28, 7.7, 22.69], [6.09, 8.79, 22.89], [6.39, 2.61, 23.17], [5.75, 6.43, 22.81], [3.55, 5.52, 23.87], [0.75, 3.12, 23.88], [5.12, 2.37, 24.17], [4.98, 6.22, 24.29], [6.09, 17.56, 24.49], [2.71, 0.7, 24.77], [4.79, 7.8, 24.76], [2.97, 3.12, 24.54], [6.14, 5.45, 25.07], [3.77, 12.53, 6.9], [4.97, 14.27, 7.95], [3.87, 9.87, 7.69], [5.08, 16.6, 7.7], [2.95, 17.43, 7.74], [3.67, 11.44, 8.05], [2.8, 15.09, 8.13], [7.32, 14.22, 8.48], [4.86, 11.93, 9.11], [2.33, 11.42, 9.05], [1.59, 14.9, 9.2], [2.2, 8.94, 9.38], [6.85, 9.73, 9.5], [1.39, 16.5, 9.61], [7.15, 12.19, 9.89], [1.95, 14.01, 10.5], [5.38, 14.05, 10.54], [3.57, 12.19, 11.26], [5.0, 16.56, 11.4], [3.38, 9.79, 11.42], [5.62, 8.87, 11.44], [5.17, 15.0, 11.82], [5.77, 11.36, 11.87], [1.23, 11.99, 12.14], [3.92, 14.38, 12.67], [6.4, 15.01, 12.92], [6.96, 11.42, 12.98], [6.49, 17.49, 13.33], [1.75, 16.59, 13.34], [7.16, 9.84, 13.39], [1.58, 14.17, 13.55], [6.73, 12.38, 14.25], [3.22, 12.38, 14.29], [5.09, 14.17, 14.99], [3.66, 9.84, 15.15], [5.25, 16.59, 15.2], [2.99, 17.49, 15.21], [3.46, 11.42, 15.56], [2.89, 15.01, 15.61], [7.42, 14.38, 15.86], [4.72, 12.0, 16.43], [2.25, 11.37, 16.68], [1.68, 14.96, 16.73], [2.15, 8.9, 17.08], [6.9, 9.79, 17.09], [1.48, 16.54, 17.14], [7.06, 12.22, 17.3], [1.92, 14.01, 18.0], [5.42, 14.01, 18.04], [3.55, 12.22, 18.74], [4.99, 16.54, 18.9], [3.39, 9.79, 18.95], [5.66, 8.9, 18.96], [5.18, 14.96, 19.31], [5.75, 11.37, 19.37], [1.22, 12.0, 19.61], [3.93, 14.31, 20.19], [6.38, 15.02, 20.43], [6.97, 11.43, 20.46], [6.46, 17.51, 20.83], [1.69, 16.59, 20.8], [7.18, 9.88, 20.94], [1.53, 14.21, 21.04], [6.77, 12.45, 21.67], [2.97, 12.4, 22.5], [5.01, 14.14, 22.5], [3.83, 9.89, 22.72], [5.16, 16.55, 22.64], [2.85, 17.53, 22.79], [3.8, 11.38, 23.47], [2.74, 15.19, 23.03], [7.3, 14.41, 23.29], [5.25, 12.0, 23.79], [2.99, 11.02, 24.84], [1.55, 15.0, 24.16], [2.49, 8.61, 24.53], [7.46, 9.72, 24.69], [1.17, 16.45, 24.74], [7.67, 11.99, 24.35], [2.02, 13.8, 25.09], [6.88, 14.45, 37.8], [1.99, 13.78, 37.9], [1.99, 13.78, 35.72], [6.88, 14.45, 35.74], [6.88, 14.46, 33.58], [1.99, 13.78, 33.59], [1.98, 13.78, 31.42], [6.89, 14.45, 31.42], [6.91, 14.46, 29.28], [1.98, 13.77, 29.27], [1.99, 13.78, 27.09], [6.86, 14.46, 27.09], [5.43, 17.16, 37.8], [7.55, 16.48, 37.9], [7.55, 16.48, 35.72], [5.43, 17.16, 35.74], [5.43, 17.16, 33.58], [7.55, 16.48, 33.59], [7.56, 16.48, 31.42], [5.44, 17.16, 31.42], [5.43, 17.17, 29.27], [7.58, 16.48, 29.24], [7.64, 16.47, 27.15], [5.49, 17.17, 27.04], [7.0, 7.69, 37.8], [2.11, 7.01, 37.9], [2.11, 7.01, 35.72], [7.0, 7.69, 35.74], [7.0, 7.69, 33.58], [2.11, 7.01, 33.59], [2.1, 7.03, 31.44], [7.0, 7.7, 31.43], [6.97, 7.69, 29.27], [2.09, 7.02, 29.3], [2.09, 6.97, 27.31], [7.01, 7.67, 27.1], [5.55, 10.4, 37.8], [0.66, 9.72, 37.9], [0.66, 9.72, 35.72], [5.55, 10.4, 35.74], [5.55, 10.4, 33.58], [0.66, 9.72, 33.59], [0.65, 9.73, 31.41], [5.54, 10.4, 31.41], [5.52, 10.38, 29.26], [0.63, 9.72, 29.22], [7.55, 9.72, 27.06], [5.5, 10.39, 27.07], [4.1, 13.1, 37.8], [6.22, 12.43, 37.9], [6.22, 12.43, 35.72], [4.1, 13.1, 35.74], [4.1, 13.1, 33.58], [6.22, 12.42, 33.59], [6.21, 12.42, 31.42], [4.1, 13.1, 31.42], [4.06, 13.09, 29.28], [6.2, 12.43, 29.27], [6.15, 12.45, 27.27], [4.1, 13.1, 27.13], [2.65, 15.81, 37.8], [4.77, 15.13, 37.9], [4.77, 15.13, 35.72], [2.65, 15.81, 35.74], [2.65, 15.81, 33.58], [4.77, 15.13, 33.59], [4.77, 15.13, 31.42], [2.66, 15.81, 31.42], [2.68, 15.82, 29.26], [4.78, 15.14, 29.27], [4.79, 15.13, 27.22], [2.72, 15.83, 27.13], [5.67, 3.63, 37.8], [0.78, 2.96, 37.9], [0.78, 2.96, 35.72], [5.67, 3.63, 35.74], [5.67, 3.63, 33.58], [0.78, 2.95, 33.59], [0.78, 2.95, 31.44], [5.68, 3.63, 31.45], [5.69, 3.66, 29.34], [0.79, 2.95, 29.29], [0.76, 2.97, 27.25], [5.66, 3.62, 27.21], [4.22, 6.34, 37.8], [6.34, 5.66, 37.9], [6.34, 5.66, 35.72], [4.22, 6.34, 35.74], [4.22, 6.34, 33.58], [6.34, 5.66, 33.59], [6.34, 5.67, 31.44], [4.22, 6.35, 31.44], [4.26, 6.36, 29.32], [6.34, 5.66, 29.3], [6.35, 5.63, 27.02], [4.18, 6.32, 27.18], [2.77, 9.04, 37.8], [4.89, 8.37, 37.9], [4.89, 8.37, 35.72], [2.77, 9.04, 35.74], [2.77, 9.04, 33.58], [4.89, 8.37, 33.59], [4.88, 8.38, 31.43], [2.76, 9.05, 31.42], [2.75, 9.07, 29.25], [4.87, 8.37, 29.23], [4.88, 8.3, 27.08], [2.75, 9.0, 27.06], [1.32, 11.75, 37.8], [3.44, 11.07, 37.9], [3.44, 11.07, 35.72], [1.32, 11.75, 35.74], [1.32, 11.75, 33.58], [3.44, 11.07, 33.59], [3.42, 11.07, 31.42], [1.31, 11.75, 31.42], [1.31, 11.74, 29.24], [3.41, 11.06, 29.22], [3.43, 11.06, 27.0], [1.23, 11.76, 27.07], [2.89, 2.28, 37.8], [5.01, 1.6, 37.9], [5.01, 1.6, 35.72], [2.89, 2.28, 35.74], [2.89, 2.28, 33.58], [5.01, 1.6, 33.59], [5.02, 1.6, 31.44], [2.9, 2.27, 31.44], [2.89, 2.25, 29.3], [5.02, 1.6, 29.29], [5.06, 1.66, 27.29], [2.92, 2.34, 27.11], [1.44, 4.98, 37.8], [3.56, 4.31, 37.9], [3.56, 4.31, 35.72], [1.44, 4.98, 35.74], [1.44, 4.99, 33.58], [3.56, 4.31, 33.59], [3.56, 4.31, 31.45], [1.44, 4.99, 31.44], [1.41, 4.99, 29.34], [3.56, 4.31, 29.34], [3.57, 4.35, 27.36], [1.46, 4.96, 27.12], [0.11, 0.93, 37.8], [2.23, 0.25, 37.9], [2.23, 0.25, 35.72], [0.11, 0.93, 35.74], [0.11, 0.93, 33.58], [2.23, 0.25, 33.59], [2.24, 0.25, 31.43], [0.12, 0.92, 31.42], [0.16, 0.91, 29.28], [2.26, 0.26, 29.23], [2.3, 0.3, 26.91], [0.12, 0.96, 27.08]], "relaxed_positions_A": [[6.73, 3.74, 6.9], [0.92, 5.48, 7.95], [6.83, 1.08, 7.69], [1.03, 7.81, 7.7], [5.91, 8.63, 7.74], [6.63, 2.65, 8.05], [5.76, 6.3, 8.13], [3.27, 5.42, 8.48], [0.81, 3.13, 9.11], [5.29, 2.62, 9.05], [4.55, 6.11, 9.2], [5.16, 0.14, 9.38], [2.8, 0.94, 9.5], [4.35, 7.7, 9.61], [3.1, 3.39, 9.89], [4.91, 5.21, 10.5], [1.33, 5.25, 10.54], [6.54, 3.4, 11.26], [0.95, 7.77, 11.4], [6.35, 1.0, 11.42], [1.57, 0.08, 11.44], [1.12, 6.2, 11.82], [1.72, 2.57, 11.87], [4.19, 3.19, 12.14], [6.88, 5.59, 12.67], [2.35, 6.22, 12.92], [2.91, 2.63, 12.98], [2.44, 8.69, 13.33], [4.71, 7.8, 13.34], [3.11, 1.05, 13.39], [4.55, 5.37, 13.55], [2.68, 3.58, 14.25], [6.18, 3.58, 14.29], [1.04, 5.37, 14.99], [6.62, 1.05, 15.15], [1.2, 7.8, 15.2], [5.95, 8.69, 15.21], [6.42, 2.63, 15.56], [5.85, 6.22, 15.61], [3.38, 5.59, 15.86], [0.67, 3.2, 16.43], [5.21, 2.58, 16.68], [4.64, 6.17, 16.73], [5.11, 0.1, 17.08], [2.85, 0.99, 17.09], [4.44, 7.74, 17.14], [3.01, 3.42, 17.3], [4.88, 5.21, 18.0], [1.37, 5.21, 18.04], [6.52, 3.42, 18.74], [0.94, 7.74, 18.9], [6.35, 0.99, 18.95], [1.61, 0.1, 18.96], [1.13, 6.17, 19.31], [1.7, 2.58, 19.37], [4.18, 3.2, 19.61], [6.88, 5.56, 20.16], [2.33, 6.22, 20.44], [2.91, 2.65, 20.49], [2.49, 8.72, 20.85], [4.67, 7.87, 20.79], [3.08, 1.09, 20.96], [4.53, 5.45, 21.0], [2.7, 3.65, 21.75], [6.1, 3.67, 21.9], [0.92, 5.36, 22.48], [6.58, 1.08, 22.58], [1.28, 7.7, 22.69], [6.09, 8.8, 22.89], [6.38, 2.63, 23.12], [5.75, 6.42, 22.82], [3.52, 5.56, 23.85], [0.74, 3.15, 23.83], [5.13, 2.42, 24.14], [4.96, 6.24, 24.27], [6.1, 17.62, 24.49], [2.77, 0.8, 24.68], [4.78, 7.81, 24.77], [2.96, 3.14, 24.51], [6.06, 5.43, 25.11], [3.77, 12.53, 6.9], [4.97, 14.27, 7.95], [3.87, 9.87, 7.69], [5.08, 16.6, 7.7], [2.95, 17.43, 7.74], [3.67, 11.44, 8.05], [2.8, 15.09, 8.13], [7.32, 14.22, 8.48], [4.86, 11.93, 9.11], [2.33, 11.42, 9.05], [1.59, 14.9, 9.2], [2.2, 8.94, 9.38], [6.85, 9.73, 9.5], [1.39, 16.5, 9.61], [7.15, 12.19, 9.89], [1.95, 14.01, 10.5], [5.38, 14.05, 10.54], [3.57, 12.19, 11.26], [5.0, 16.56, 11.4], [3.38, 9.79, 11.42], [5.62, 8.87, 11.44], [5.17, 15.0, 11.82], [5.77, 11.36, 11.87], [1.23, 11.99, 12.14], [3.92, 14.38, 12.67], [6.4, 15.01, 12.92], [6.96, 11.42, 12.98], [6.49, 17.49, 13.33], [1.75, 16.59, 13.34], [7.16, 9.84, 13.39], [1.58, 14.17, 13.55], [6.73, 12.38, 14.25], [3.22, 12.38, 14.29], [5.09, 14.17, 14.99], [3.66, 9.84, 15.15], [5.25, 16.59, 15.2], [2.99, 17.49, 15.21], [3.46, 11.42, 15.56], [2.89, 15.01, 15.61], [7.42, 14.38, 15.86], [4.72, 12.0, 16.43], [2.25, 11.37, 16.68], [1.68, 14.96, 16.73], [2.15, 8.9, 17.08], [6.9, 9.79, 17.09], [1.48, 16.54, 17.14], [7.06, 12.22, 17.3], [1.92, 14.01, 18.0], [5.42, 14.01, 18.04], [3.55, 12.22, 18.74], [4.99, 16.54, 18.9], [3.39, 9.79, 18.95], [5.66, 8.9, 18.96], [5.18, 14.96, 19.31], [5.75, 11.37, 19.37], [1.22, 12.0, 19.61], [3.94, 14.29, 20.19], [6.37, 15.02, 20.43], [6.97, 11.42, 20.47], [6.46, 17.5, 20.82], [1.7, 16.59, 20.79], [7.19, 9.88, 20.94], [1.53, 14.21, 21.04], [6.78, 12.44, 21.68], [2.9, 12.4, 22.55], [5.02, 14.14, 22.5], [3.8, 9.89, 22.73], [5.18, 16.55, 22.68], [2.86, 17.53, 22.8], [3.77, 11.37, 23.48], [2.75, 15.19, 23.05], [7.3, 14.42, 23.29], [5.23, 12.0, 23.78], [3.0, 11.02, 24.87], [1.54, 15.01, 24.16], [2.48, 8.61, 24.53], [7.47, 9.74, 24.6], [1.17, 16.46, 24.75], [7.69, 11.99, 24.29], [1.98, 13.82, 25.13], [6.88, 14.45, 37.84], [1.98, 13.78, 37.94], [1.98, 13.78, 35.76], [6.88, 14.45, 35.77], [6.87, 14.46, 33.62], [1.98, 13.78, 33.63], [1.98, 13.77, 31.45], [6.88, 14.45, 31.45], [6.9, 14.46, 29.32], [1.98, 13.77, 29.3], [1.99, 13.78, 27.11], [6.85, 14.46, 27.13], [5.42, 17.16, 37.84], [7.54, 16.48, 37.94], [7.54, 16.48, 35.76], [5.42, 17.16, 35.77], [5.42, 17.16, 33.62], [7.54, 16.48, 33.63], [7.55, 16.48, 31.47], [5.43, 17.16, 31.45], [5.44, 17.17, 29.33], [7.57, 16.48, 29.28], [7.62, 16.49, 27.19], [5.49, 17.17, 27.07], [7.0, 7.69, 37.84], [2.1, 7.01, 37.94], [2.1, 7.01, 35.76], [7.0, 7.69, 35.77], [7.0, 7.69, 33.62], [2.1, 7.01, 33.63], [2.1, 7.03, 31.48], [6.99, 7.7, 31.46], [6.97, 7.69, 29.3], [2.08, 7.02, 29.33], [2.08, 6.97, 27.33], [7.0, 7.66, 27.12], [5.55, 10.4, 37.84], [0.65, 9.72, 37.94], [0.65, 9.72, 35.76], [5.55, 10.4, 35.77], [5.54, 10.4, 33.62], [0.65, 9.72, 33.63], [0.64, 9.72, 31.45], [5.54, 10.4, 31.44], [5.51, 10.38, 29.29], [0.63, 9.72, 29.26], [7.57, 9.71, 27.13], [5.49, 10.39, 27.09], [4.1, 13.1, 37.84], [6.21, 12.43, 37.94], [6.21, 12.43, 35.76], [4.09, 13.1, 35.77], [4.09, 13.1, 33.62], [6.21, 12.42, 33.63], [6.21, 12.42, 31.46], [4.09, 13.1, 31.45], [4.06, 13.09, 29.31], [6.19, 12.42, 29.3], [6.15, 12.44, 27.29], [4.11, 13.11, 27.15], [2.64, 15.81, 37.84], [4.76, 15.13, 37.94], [4.76, 15.13, 35.76], [2.64, 15.81, 35.77], [2.64, 15.81, 33.62], [4.76, 15.13, 33.63], [4.76, 15.13, 31.46], [2.65, 15.81, 31.46], [2.66, 15.81, 29.29], [4.77, 15.14, 29.3], [4.79, 15.13, 27.26], [2.71, 15.83, 27.16], [5.67, 3.63, 37.84], [0.77, 2.96, 37.94], [0.77, 2.96, 35.76], [5.67, 3.63, 35.77], [5.67, 3.63, 33.62], [0.77, 2.95, 33.63], [0.78, 2.95, 31.49], [5.67, 3.63, 31.48], [5.69, 3.66, 29.37], [0.78, 2.95, 29.32], [0.76, 2.96, 27.28], [5.67, 3.61, 27.24], [4.22, 6.34, 37.84], [6.33, 5.66, 37.94], [6.33, 5.66, 35.76], [4.22, 6.34, 35.77], [4.22, 6.34, 33.62], [6.33, 5.66, 33.63], [6.33, 5.67, 31.48], [4.21, 6.35, 31.47], [4.24, 6.35, 29.34], [6.33, 5.67, 29.33], [6.34, 5.62, 27.04], [4.16, 6.31, 27.21], [2.77, 9.04, 37.84], [4.88, 8.37, 37.94], [4.88, 8.37, 35.76], [2.76, 9.04, 35.77], [2.76, 9.04, 33.62], [4.88, 8.37, 33.63], [4.87, 8.37, 31.46], [2.76, 9.05, 31.44], [2.75, 9.07, 29.29], [4.87, 8.37, 29.27], [4.86, 8.31, 27.12], [2.73, 9.0, 27.08], [1.31, 11.75, 37.84], [3.43, 11.07, 37.94], [3.43, 11.07, 35.76], [1.31, 11.75, 35.77], [1.31, 11.75, 33.62], [3.43, 11.07, 33.63], [3.42, 11.07, 31.45], [1.31, 11.75, 31.45], [1.31, 11.74, 29.27], [3.4, 11.06, 29.26], [3.41, 11.06, 27.03], [1.21, 11.76, 27.09], [2.89, 2.28, 37.84], [5.0, 1.6, 37.94], [5.0, 1.6, 35.76], [2.89, 2.28, 35.77], [2.89, 2.28, 33.62], [5.0, 1.6, 33.63], [5.01, 1.6, 31.48], [2.89, 2.28, 31.47], [2.89, 2.26, 29.35], [5.02, 1.6, 29.34], [5.05, 1.66, 27.33], [2.91, 2.34, 27.15], [1.44, 4.98, 37.84], [3.55, 4.31, 37.94], [3.55, 4.31, 35.76], [1.44, 4.98, 35.77], [1.43, 4.99, 33.62], [3.55, 4.31, 33.63], [3.55, 4.31, 31.49], [1.44, 4.99, 31.47], [1.41, 4.99, 29.37], [3.56, 4.32, 29.37], [3.55, 4.33, 27.38], [1.45, 4.96, 27.14], [0.11, 0.93, 37.84], [2.22, 0.25, 37.94], [2.22, 0.25, 35.76], [0.11, 0.93, 35.77], [0.1, 0.93, 33.62], [2.22, 0.25, 33.63], [2.23, 0.24, 31.46], [0.12, 0.92, 31.46], [0.14, 0.91, 29.33], [2.25, 0.26, 29.27], [2.29, 0.28, 27.06], [0.11, 0.96, 27.12]], "largest_force_eV_per_A": 0.039}, "notes_on_the_results": {"known_limit": "Against measurements of liquid metals on crystals with a gap, this method's works of separation did worse than predicting no change. They are those of ideal, clean faces, and can be many times the measured ones, above all on diamond, SiC and nitrides. ", "warnings": ["The joined cell has rearranged, moving an atom of O in La₂SiO₅ by 1.3 Å, and another search could end elsewhere."]}, "run_times": ["structure search with the learned potential PET-MAD and D3 (316 atoms): 725 s on 16 vCPUs (AMD EPYC).", "r²SCAN+rVV10 potentials and edges of a bulk crystal in our DFT code (32 atoms): 19 s on 16 vCPUs (Intel Xeon).", "HSE06 band edges of a bulk crystal in our DFT code (32 atoms): 12 s on 60 vCPUs (AMD EPYC).", "r²SCAN+rVV10 relaxation of a slab in our DFT code, 3 runs (156 to 316 atoms): 77 to 1,266 s each on 16 vCPUs (AMD EPYC, Intel Xeon).", "r²SCAN+rVV10 single point of a slab in our DFT code (316 atoms): 441 s on 60 vCPUs (Intel Xeon).", "r²SCAN+rVV10 single point of a slab in our DFT code, 2 runs (156 to 160 atoms): 81 to 195 s each on 16 vCPUs (AMD EPYC, Intel Xeon)."]}